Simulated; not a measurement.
{"series": "Diffusion of Na along grain boundaries of Ir (fcc)", "what_changes": "the boundary", "about": "These values are gathered from the members' own records, and the series may have further members that aren't given here. A pair of members is compared in the methods that have both. The methods disagree on it if two put it in opposite orders, each by more than any stated margin, and it's otherwise too close to tell if one is within that margin. Signs are counted likewise. A percentage is null where the mean size is within the margin. Agreement between methods doesn't show that they're right.", "quantities": [{"quantity": "activation energy in the easiest direction, in eV", "methods_and_checks": ["r²SCAN forms and saddles in the DFT code, from a learned potential's search, with the other methods as single points on those structures, scaled to their own lattices. They're at 0 K, with one defect in a small periodic cell. Each activation energy counts from the lowest state in its own cell, so a boundary that binds the mover can have a higher one than the crystal and still carry more. H, B, C, N and O were made to travel only as interstitials. This sort missed its lab check, of activation energies in metals. Differences between guests in one metal were off by 0.41 eV, or 148% of their measured size. Differences between metals' self-diffusion were off by 0.50 eV, or 54% of their measured size. Most guests' measurements are of the triple product, which includes segregation, and were compared with the route's top over the guest in the perfect crystal. The median of three of our higher-energy boundaries stood for a polycrystal. Each was taken in its easiest direction, though a real polycrystal needs the harder ones too."], "members": [{"member": "Σ11 (113)[1-10] symmetric tilt boundary", "r²SCAN": 2.89, "PBEsol": 3.09, "RPBE": 2.68}, {"member": "Σ5 (210)[001] symmetric tilt boundary", "r²SCAN": 2.95, "PBEsol": 3.13, "RPBE": 2.79}, {"member": "Σ5 (310)[001] symmetric tilt boundary", "r²SCAN": 3.37, "PBEsol": 3.44, "RPBE": 3.13}], "agreement": {"margin": 0.05, "all methods": {"on_each_member's_sign": {"agree": 3, "disagree": 0}, "on_each_pair's_order": {"agree": 2, "disagree": 0, "too_close_to_tell": 1}}, "PBEsol against r²SCAN": {"on_each_member's_sign": {"agree": 3, "disagree": 0}, "on_each_pair's_order": {"agree": 2, "disagree": 0, "too_close_to_tell": 1}, "mean_difference": 0.15, "mean_absolute_difference_as_percent_of_the_mean_size": 4.9, "mean_absolute_difference_in_changes_between_members_as_percent_of_their_mean_size": 27.1}, "RPBE against r²SCAN": {"on_each_member's_sign": {"agree": 3, "disagree": 0}, "on_each_pair's_order": {"agree": 3, "disagree": 0}, "mean_difference": -0.203, "mean_absolute_difference_as_percent_of_the_mean_size": 6.6, "mean_absolute_difference_in_changes_between_members_as_percent_of_their_mean_size": 16.7}}}, {"quantity": "segregation energy of the lowest state, in eV (negative where it's bound)", "methods_and_checks": ["r²SCAN forms and saddles in the DFT code, from a learned potential's search, with the other methods as single points on those structures, scaled to their own lattices. They're at 0 K, with one defect in a small periodic cell. Each activation energy counts from the lowest state in its own cell, so a boundary that binds the mover can have a higher one than the crystal and still carry more. H, B, C, N and O were made to travel only as interstitials. This sort missed its lab check, of activation energies in metals. Differences between guests in one metal were off by 0.41 eV, or 148% of their measured size. Differences between metals' self-diffusion were off by 0.50 eV, or 54% of their measured size. Most guests' measurements are of the triple product, which includes segregation, and were compared with the route's top over the guest in the perfect crystal. The median of three of our higher-energy boundaries stood for a polycrystal. Each was taken in its easiest direction, though a real polycrystal needs the harder ones too."], "members": [{"member": "Σ11 (113)[1-10] symmetric tilt boundary", "r²SCAN": -0.39, "PBEsol": -0.41, "RPBE": -0.42}, {"member": "Σ5 (210)[001] symmetric tilt boundary", "r²SCAN": -1.02, "PBEsol": -1.06, "RPBE": -1.11}, {"member": "Σ5 (310)[001] symmetric tilt boundary", "r²SCAN": -1.25, "PBEsol": -1.28, "RPBE": -1.3}], "agreement": {"margin": 0.05, "all methods": {"on_each_member's_sign": {"agree": 3, "disagree": 0}, "on_each_pair's_order": {"agree": 3, "disagree": 0}}, "PBEsol against r²SCAN": {"on_each_member's_sign": {"agree": 3, "disagree": 0}, "on_each_pair's_order": {"agree": 3, "disagree": 0}, "mean_difference": -0.03, "mean_absolute_difference_as_percent_of_the_mean_size": 3.4, "mean_absolute_difference_in_changes_between_members_as_percent_of_their_mean_size": 2.3}, "RPBE against r²SCAN": {"on_each_member's_sign": {"agree": 3, "disagree": 0}, "on_each_pair's_order": {"agree": 3, "disagree": 0}, "mean_difference": -0.0567, "mean_absolute_difference_as_percent_of_the_mean_size": 6.4, "mean_absolute_difference_in_changes_between_members_as_percent_of_their_mean_size": 7.0}}}, {"quantity": "activation energy in the easiest direction less the perfect crystal's, in eV", "methods_and_checks": ["r²SCAN forms and saddles in the DFT code, from a learned potential's search, with the other methods as single points on those structures, scaled to their own lattices. They're at 0 K, with one defect in a small periodic cell. Each activation energy counts from the lowest state in its own cell, so a boundary that binds the mover can have a higher one than the crystal and still carry more. H, B, C, N and O were made to travel only as interstitials. This sort missed its lab check, of activation energies in metals. Differences between guests in one metal were off by 0.41 eV, or 148% of their measured size. Differences between metals' self-diffusion were off by 0.50 eV, or 54% of their measured size. Most guests' measurements are of the triple product, which includes segregation, and were compared with the route's top over the guest in the perfect crystal. The median of three of our higher-energy boundaries stood for a polycrystal. Each was taken in its easiest direction, though a real polycrystal needs the harder ones too."], "members": [{"member": "Σ11 (113)[1-10] symmetric tilt boundary", "r²SCAN": -1.24, "PBEsol": -1.37, "RPBE": -1.13}, {"member": "Σ5 (210)[001] symmetric tilt boundary", "r²SCAN": -1.18, "PBEsol": -1.33, "RPBE": -1.02}, {"member": "Σ5 (310)[001] symmetric tilt boundary", "r²SCAN": -0.75, "PBEsol": -1.02, "RPBE": -0.68}], "agreement": {"margin": 0.05, "all methods": {"on_each_member's_sign": {"agree": 3, "disagree": 0}, "on_each_pair's_order": {"agree": 2, "disagree": 0, "too_close_to_tell": 1}}, "PBEsol against r²SCAN": {"on_each_member's_sign": {"agree": 3, "disagree": 0}, "on_each_pair's_order": {"agree": 2, "disagree": 0, "too_close_to_tell": 1}, "mean_difference": -0.183, "mean_absolute_difference_as_percent_of_the_mean_size": 17.4, "mean_absolute_difference_in_changes_between_members_as_percent_of_their_mean_size": 28.6}, "RPBE against r²SCAN": {"on_each_member's_sign": {"agree": 3, "disagree": 0}, "on_each_pair's_order": {"agree": 3, "disagree": 0}, "mean_difference": 0.113, "mean_absolute_difference_as_percent_of_the_mean_size": 10.7, "mean_absolute_difference_in_changes_between_members_as_percent_of_their_mean_size": 18.4}}}, {"quantity": "activation energy of that mover's dilute flux in the easiest direction less the perfect crystal's, in eV (with the segregation energy counted)", "methods_and_checks": ["r²SCAN forms and saddles in the DFT code, from a learned potential's search, with the other methods as single points on those structures, scaled to their own lattices. They're at 0 K, with one defect in a small periodic cell. Each activation energy counts from the lowest state in its own cell, so a boundary that binds the mover can have a higher one than the crystal and still carry more. H, B, C, N and O were made to travel only as interstitials. This sort missed its lab check, of activation energies in metals. Differences between guests in one metal were off by 0.41 eV, or 148% of their measured size. Differences between metals' self-diffusion were off by 0.50 eV, or 54% of their measured size. Most guests' measurements are of the triple product, which includes segregation, and were compared with the route's top over the guest in the perfect crystal. The median of three of our higher-energy boundaries stood for a polycrystal. Each was taken in its easiest direction, though a real polycrystal needs the harder ones too."], "members": [{"member": "Σ11 (113)[1-10] symmetric tilt boundary", "r²SCAN": -1.63, "PBEsol": -1.78, "RPBE": -1.55}, {"member": "Σ5 (210)[001] symmetric tilt boundary", "r²SCAN": -2.19, "PBEsol": -2.38, "RPBE": -2.13}, {"member": "Σ5 (310)[001] symmetric tilt boundary", "r²SCAN": -2.0, "PBEsol": -2.3, "RPBE": -1.98}], "agreement": {"margin": 0.05, "all methods": {"on_each_member's_sign": {"agree": 3, "disagree": 0}, "on_each_pair's_order": {"agree": 3, "disagree": 0}}, "PBEsol against r²SCAN": {"on_each_member's_sign": {"agree": 3, "disagree": 0}, "on_each_pair's_order": {"agree": 3, "disagree": 0}, "mean_difference": -0.213, "mean_absolute_difference_as_percent_of_the_mean_size": 11.0, "mean_absolute_difference_in_changes_between_members_as_percent_of_their_mean_size": 26.8}, "RPBE against r²SCAN": {"on_each_member's_sign": {"agree": 3, "disagree": 0}, "on_each_pair's_order": {"agree": 3, "disagree": 0}, "mean_difference": 0.0533, "mean_absolute_difference_as_percent_of_the_mean_size": 2.7, "mean_absolute_difference_in_changes_between_members_as_percent_of_their_mean_size": 10.7}}}]}